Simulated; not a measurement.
{"material": "Imma Zn₂SnO₄(001) [spinel (100)] on I-42m Cu₂CdSiTe₄(001)", "family": "junctions of semiconductors and insulators", "design": {"substrate": "Cu2CdSiTe4", "film": "Zn2SnO4", "fit": 1}, "method": "One abrupt interface between two stoichiometric slabs in vacuum, at 0 K, with the film strained to the substrate. Indices are on the axes of each space group's standard setting. Each crystal was relaxed beforehand in r²SCAN+rVV10 in VASP. The learned potential PET-MAD ranked its faces and endings, and with D3 chose the arrangement, and but for magnetic metals and some other magnets set the film's thinning and inner displacements and each slab's far face, which DFT holds as they are. r²SCAN+rVV10 in our DFT code (PAW, 480 eV, dipole correction) relaxed up to 6 Å on each side of the interface, and the same atoms of each slab alone, for up to three pairs of endings. The values are those of the pair with the highest work of separation less the cost of its two cuts, which is the potential's less what the bare slabs gain in DFT. That pair's bare film is then compared, by its shape, with a table, made once beforehand, of the substrates that this library's calculations relaxed for the same cut of its face. Here the most like of them lies clearly above the lowest in a cell that tiles this one, of those with no more paired anions. So the film is also started from that lowest slab, strained to fit, and relaxed and run in the same way as the search's. It ends 0.24 J/m² lower, so the work of separation, the film's bare levels and the dipole are that film's. The field that carries the film's band edges to the interface in the joined cell is still fitted with the search's own film. Band edges are those of the unstrained bulk crystals in HSE06, plus any spin–orbit shift, lined up by the atoms' potentials in each slab's middle, and followed to the interface along any field there. The spin–orbit shifts of Cu₂CdSiTe₄ and Zn₂SnO₄ are from r²SCAN in VASP.", "check_against_measurements": {"summary": "The valence offsets were compared with published measurements on 103 pairs, whatever face was measured, and the conduction offsets on 40, many of them derived from measured gaps. They were 0.91 and 0.93 eV off (root mean square). Half of the valence offsets were within 0.38 eV, but 19 missed by over 1 eV, and the worst by 3.9 eV. Sorted afterwards, those with a face that is said to be made neutral by a partly filled plane, or with a warning of a field, did no better than predicting no change, and those with a gap of over 6 eV were about 1.2 eV off. The work and the dipole are unchecked. About a fifth of the library was added after this comparison: most of its magnets, ordered alloys and semimetals, every crystal of over 24 atoms, and those with Pr, Nd or a noble gas.", "properties": {"valence offset": {"bar": "missed, with a mean error in a change of 0.92 eV, against a bar of 0.35 and 1.76 for predicting no change", "least_change_taken_as_resolved": "0.95 eV"}, "conduction offset": {"bar": "missed, with a mean error in a change of 0.70 eV, against a bar of 0.35 and 1.42 for predicting no change", "least_change_taken_as_resolved": "0.95 eV"}}}, "known_limit": "Our DFT code often warns that a k-mesh, which is shifted off Γ, lacks the crystal's symmetry. For 107 bulk crystals with that warning, the HSE06 gaps were within 0.1 eV of VASP's. Its effect on the slabs is untested.", "warnings": ["Zn₂SnO₄ is a small ordered cell, which stands for a crystal whose mixed atoms are usually disordered. Its gap and band edges may differ from a random one's by a few tenths of an eV.", "Nothing tests how far the two crystals would react in time, or whether this interface could be grown. Other faces, endings or oxygen contents can give very different values."], "caution": "Some of these results are doubtful; see the notes after them.", "substrate": {"formula": "Cu2CdSiTe4", "space_group": "I-42m", "lattice_lengths_A": [6.119, 6.119, 11.788], "face": "(001)", "cells_in_the_ending": 1, "outer_planes_before_relaxing": "Cu, Te₂ at 1.4 Å, CdSi at 2.9 Å (the cut goes through a plane of Cu₂, and leaves it partly filled, with Cu)", "on_the_relaxed_bare_face": "each element's outermost atom lies at a depth of 0.0 Å for Cu, 0.0 Å for Te, 1.6 Å for Cd and 1.7 Å for Si", "hse06_gap_eV": 1.14, "r2scan_rvv10_gap_without_spin_orbit_coupling_eV": 0.75, "spin_orbit_coupling_included": true, "bare_ionisation_energy_eV": 4.86, "bare_electron_affinity_eV": 3.72}, "film": {"formula": "Zn2SnO4", "space_group": "Imma", "lattice_lengths_A": [5.984, 6.236, 8.66], "face": "(001)", "cells_in_the_ending": 1, "outer_planes_before_relaxing": "Zn, Zn₂O₄ at 0.9 Å, Zn at 1.9 Å", "on_the_relaxed_bare_face": "each element's outermost atom lies at a depth of 0.0 Å for O, 0.3 Å for Zn and 2.8 Å for Sn", "note": "The lattice lengths are the unstrained crystal's, and the bare levels the strained film's.", "hse06_gap_eV": 2.82, "r2scan_rvv10_gap_without_spin_orbit_coupling_eV": 1.53, "spin_orbit_coupling_included": true, "bare_ionisation_energy_eV": 6.55, "bare_electron_affinity_eV": 3.74}, "fit": "1 cell of Zn₂SnO₄(001) on 1 of Cu₂CdSiTe₄(001), with [100] along [100], in 37.4 Å² and 116 atoms; the film is strained by +2.2% and −1.9% in the plane and −0.1% along its normal", "values": {"valence_offset_eV": -1.96, "conduction_offset_eV": -0.28, "work_of_separation_J_per_m2": 0.83, "shortest_distance_across_A": 1.9, "interface_dipole_eV": -0.26, "alignment": "staggered (type II), with the lower conduction edge in Zn₂SnO₄ and the higher valence edge in Cu₂CdSiTe₄"}, "standard_errors": {}, "definitions": {"valence_offset_eV": "The film's valence edge less the substrate's.", "conduction_offset_eV": "The film's conduction edge less the substrate's.", "work_of_separation_J_per_m2": "The energy to part the interface into two relaxed slabs, with the film still strained.", "shortest_distance_across_A": "The shortest distance between an atom of the substrate and one of the film.", "interface_dipole_eV": "How far joining raises the film's levels against the substrate's, from where a common vacuum level puts them."}, "search": ["the learned potential PET-MAD, with D3's dispersion, relaxed 32 placings of 2 pairs of endings, and has a work of separation of 1.07 J/m² for this one, against its own bare slabs", "Cu₂CdSiTe₄ ends, before relaxing and in one cell of its face, in Cu, Te₂ at 1.4 Å, CdSi at 2.9 Å (the cut goes through a plane of Cu₂, and leaves it partly filled, with Cu)", "Zn₂SnO₄ ends, before relaxing and in one cell of its face, in Zn, Zn₂O₄ at 0.9 Å, Zn at 1.9 Å", "Zn₂SnO₄'s indices are on its ordered cell's axes, and its (001) is the (100) face of its parent spinel"], "other_endings": ["with Zn₂SnO₄ ending in Sn₂O₄, Zn at 1.2 Å, Zn₂O₄ at 2.2 Å, the search's own cells rank 0.38 J/m² behind in the same DFT, and that pair was taken no further"], "bonding": "shortest distance across 1.90 Å (O–Cu, the film's atom first); contacts within 1.17 times their covalent radii and 0.7 Å of both atoms' shortest: O–Cu 2.7 per nm² at 1.90 Å, Zn–Te 2.7 per nm² at 2.66 Å", "structure": {"cell_A": [[6.119, 0.0, 0.0], [0.0, 6.119, 0.0], [0.0, 0.0, 61.44]], "symbols": "Cu Te Te Cd Si Te Te Cu Cu Te Te Cd Si Te Te Cu Cu Te Te Cd Si Te Te Cu Cu Te Te Cd Si Te Te Cu O O Sn Sn O O Zn O O Zn Zn O O Zn O O Sn Sn O O Zn O O Zn Zn O O Zn O O Sn Sn O O Zn O O Zn Zn O O Zn O O Sn Sn O O Zn O O Zn Zn O O Zn O O Sn Sn O O Zn O O Zn Zn O O Zn O O Sn Sn O O Zn O O Zn Zn O O Zn", "substrate_atoms": 32, "positions_from_the_learned_potential_A": [[3.05, 0.03, 6.85], [1.2, 4.6, 6.85], [4.94, 1.54, 6.86], [3.05, 3.06, 8.39], [6.12, 0.0, 8.49], [4.69, 4.71, 10.06], [1.42, 1.41, 10.06], [6.12, 3.06, 11.41], [3.06, 6.12, 11.41], [4.46, 1.65, 12.77], [1.65, 4.46, 12.77], [6.12, 6.12, 14.36], [3.06, 3.06, 14.36], [1.65, 1.65, 15.95], [4.46, 4.46, 15.95], [3.06, 6.12, 17.3], [6.12, 3.06, 17.3], [1.4, 4.71, 18.66], [4.71, 1.4, 18.66], [3.06, 3.06, 20.25], [6.12, 6.12, 20.25], [4.71, 4.71, 21.84], [1.4, 1.4, 21.84], [6.12, 3.06, 23.2], [3.06, 6.12, 23.2], [4.47, 1.65, 24.55], [1.65, 4.46, 24.55], [0.15, 0.14, 26.15], [3.04, 3.03, 26.13], [1.7, 1.74, 27.8], [4.38, 4.62, 27.61], [5.86, 3.23, 28.99], [1.53, 1.07, 54.59], [4.94, 1.07, 54.59], [0.18, 2.6, 54.37], [0.18, 5.67, 54.37], [4.97, 4.13, 54.53], [1.51, 4.13, 54.53], [3.24, 1.07, 53.45], [0.18, 2.71, 52.36], [0.18, 5.55, 52.36], [4.74, 4.13, 52.39], [1.74, 4.13, 52.39], [3.24, 5.57, 52.27], [3.24, 2.69, 52.27], [0.18, 1.07, 51.31], [4.65, 4.13, 50.22], [1.82, 4.13, 50.22], [3.24, 5.66, 50.22], [3.24, 2.6, 50.22], [1.82, 1.07, 50.18], [4.65, 1.07, 50.18], [0.18, 4.13, 49.03], [3.24, 5.77, 48.17], [3.24, 2.49, 48.17], [1.71, 1.07, 48.05], [4.77, 1.07, 48.05], [0.18, 2.49, 47.93], [0.18, 5.77, 47.93], [3.24, 4.13, 47.08], [1.6, 1.07, 45.89], [4.87, 1.07, 45.9], [0.18, 2.6, 45.89], [0.18, 5.66, 45.89], [4.87, 4.13, 45.89], [1.6, 4.13, 45.89], [3.24, 1.07, 44.7], [0.18, 2.71, 43.85], [0.18, 5.55, 43.85], [4.77, 4.13, 43.73], [1.71, 4.13, 43.73], [3.24, 5.55, 43.61], [3.24, 2.71, 43.61], [0.18, 1.07, 42.76], [4.66, 4.13, 41.57], [1.82, 4.13, 41.57], [3.24, 5.66, 41.57], [3.24, 2.6, 41.57], [1.81, 1.07, 41.56], [4.66, 1.07, 41.56], [0.18, 4.13, 40.38], [3.24, 5.77, 39.52], [3.24, 2.49, 39.52], [1.71, 1.07, 39.4], [4.77, 1.07, 39.4], [0.18, 2.49, 39.28], [0.18, 5.77, 39.28], [3.24, 4.13, 38.43], [1.6, 1.07, 37.24], [4.87, 1.07, 37.25], [0.18, 2.6, 37.24], [0.18, 5.66, 37.24], [4.87, 4.13, 37.24], [1.6, 4.13, 37.24], [3.24, 1.07, 36.05], [0.18, 2.72, 35.2], [0.18, 5.55, 35.2], [4.77, 4.13, 35.08], [1.71, 4.13, 35.09], [3.24, 5.55, 34.98], [3.24, 2.71, 34.97], [0.19, 1.07, 34.13], [4.64, 4.13, 32.9], [1.84, 4.13, 32.92], [3.24, 5.67, 32.95], [3.24, 2.59, 32.94], [1.82, 1.07, 32.91], [4.66, 1.07, 32.95], [0.22, 4.21, 31.7], [3.27, 5.81, 30.88], [3.25, 2.42, 30.87], [1.6, 1.02, 30.75], [4.92, 1.02, 30.85], [0.17, 2.52, 30.67], [0.18, 5.79, 30.59], [3.56, 4.11, 30.1]], "relaxed_positions_A": [[3.05, 0.03, 6.85], [1.2, 4.6, 6.85], [4.94, 1.54, 6.86], [3.05, 3.06, 8.39], [6.12, 0.0, 8.49], [4.69, 4.71, 10.06], [1.42, 1.41, 10.06], [6.12, 3.06, 11.41], [3.06, 6.12, 11.41], [4.46, 1.65, 12.77], [1.65, 4.46, 12.77], [6.12, 6.12, 14.36], [3.06, 3.06, 14.36], [1.65, 1.65, 15.95], [4.46, 4.46, 15.95], [3.06, 6.12, 17.3], [6.12, 3.06, 17.3], [1.4, 4.71, 18.66], [4.71, 1.4, 18.66], [3.06, 3.06, 20.25], [6.12, 6.12, 20.25], [4.71, 4.71, 21.84], [1.4, 1.4, 21.84], [6.12, 3.06, 23.2], [3.06, 6.12, 23.2], [4.48, 1.64, 24.55], [1.65, 4.46, 24.55], [0.17, 0.13, 26.14], [3.05, 3.05, 26.14], [1.66, 1.79, 27.79], [4.35, 4.66, 27.62], [5.85, 3.25, 28.99], [1.54, 1.07, 54.6], [4.94, 1.07, 54.6], [0.18, 2.59, 54.38], [0.18, 5.66, 54.38], [4.97, 4.12, 54.54], [1.51, 4.13, 54.54], [3.24, 1.06, 53.46], [0.18, 2.7, 52.37], [0.18, 5.55, 52.37], [4.74, 4.12, 52.4], [1.74, 4.12, 52.4], [3.24, 5.57, 52.28], [3.24, 2.68, 52.28], [0.18, 1.07, 51.32], [4.65, 4.13, 50.23], [1.82, 4.12, 50.23], [3.24, 5.66, 50.23], [3.24, 2.6, 50.23], [1.83, 1.07, 50.19], [4.65, 1.07, 50.19], [0.18, 4.12, 49.03], [3.24, 5.76, 48.18], [3.24, 2.49, 48.18], [1.71, 1.07, 48.06], [4.77, 1.06, 48.06], [0.18, 2.49, 47.94], [0.18, 5.76, 47.94], [3.24, 4.13, 47.09], [1.6, 1.06, 45.9], [4.88, 1.07, 45.91], [0.18, 2.6, 45.9], [0.18, 5.65, 45.9], [4.88, 4.13, 45.9], [1.61, 4.12, 45.9], [3.24, 1.06, 44.71], [0.18, 2.7, 43.86], [0.18, 5.55, 43.86], [4.77, 4.13, 43.74], [1.71, 4.12, 43.74], [3.24, 5.55, 43.62], [3.24, 2.7, 43.62], [0.18, 1.07, 42.77], [4.66, 4.12, 41.58], [1.82, 4.13, 41.58], [3.24, 5.66, 41.57], [3.24, 2.59, 41.58], [1.82, 1.07, 41.57], [4.66, 1.07, 41.57], [0.18, 4.12, 40.38], [3.24, 5.76, 39.53], [3.24, 2.49, 39.53], [1.71, 1.07, 39.41], [4.77, 1.06, 39.41], [0.18, 2.49, 39.29], [0.18, 5.76, 39.29], [3.24, 4.13, 38.44], [1.6, 1.06, 37.25], [4.88, 1.07, 37.26], [0.18, 2.6, 37.25], [0.18, 5.65, 37.25], [4.88, 4.13, 37.25], [1.61, 4.12, 37.25], [3.24, 1.06, 36.06], [0.18, 2.71, 35.21], [0.18, 5.54, 35.21], [4.77, 4.12, 35.09], [1.71, 4.12, 35.1], [3.24, 5.54, 34.99], [3.24, 2.7, 34.98], [0.19, 1.07, 34.13], [4.64, 4.12, 32.91], [1.84, 4.12, 32.93], [3.24, 5.66, 32.96], [3.24, 2.58, 32.95], [1.82, 1.06, 32.93], [4.66, 1.06, 32.97], [0.23, 4.21, 31.71], [3.27, 5.79, 30.9], [3.25, 2.41, 30.89], [1.6, 1.02, 30.76], [4.92, 1.02, 30.85], [0.16, 2.52, 30.69], [0.19, 5.79, 30.6], [3.64, 4.1, 30.12]], "largest_force_eV_per_A": 0.067}, "notes_on_the_results": {"warnings": ["Cu₂CdSiTe₄'s bare levels, and so the dipole, are those of its partly filled plane, and may be far from a real surface's. So may the line-up, where the crystals hardly bond.", "Alone, the slab of Cu₂CdSiTe₄ has rearranged, moving an atom of Cu by 1.3 Å. Its bare levels are that slab's, and the work is measured against it.", "Alone, the slab of Zn₂SnO₄ has rearranged, moving an atom of Zn by 2.3 Å. Its bare levels are that slab's, and the work is measured against it.", "The joined cell is the search's own, and wasn't started again from the lower bare film, so it may not be the lowest. A lower one would have a higher work, and could have another line-up and dipole.", "The comparison with measurements had each search's own bare slabs and joined cell, so it doesn't test a work that is found this way."]}, "run_times": ["structure search with the learned potential PET-MAD and D3 (116 atoms): 366 s on 16 vCPUs (AMD EPYC).", "r²SCAN+rVV10 potentials and edges of a bulk crystal in our DFT code, 2 runs (8 to 14 atoms): 8 to 10 s each on 16 vCPUs (AMD EPYC).", "HSE06 band edges of a bulk crystal in our DFT code, 2 runs (8 to 14 atoms): 15 s each on 16 vCPUs (AMD EPYC).", "r²SCAN+rVV10 relaxation of a slab in our DFT code, 5 runs (32 to 116 atoms): 55 to 669 s each on 16 vCPUs (AMD EPYC).", "r²SCAN+rVV10 single point of a slab in our DFT code, 5 runs (32 to 116 atoms): 22 to 236 s each on 16 vCPUs (AMD EPYC, Intel Xeon).", "r²SCAN+rVV10 relaxation of the film that starts from the table's slab in our DFT code (84 atoms): 277 s on 16 vCPUs (Intel Xeon).", "r²SCAN+rVV10 single point of the film that starts from the table's slab in our DFT code (84 atoms): 73 s on 16 vCPUs (Intel Xeon).", "HSE06 band edges of Cu₂CdSiTe₄, at listed points and over the zone, in our DFT code (8 atoms): 31 s on 16 vCPUs (Intel Xeon).", "HSE06 band edges of Zn₂SnO₄, at listed points and over the zone, in our DFT code (14 atoms): 13 s on 16 vCPUs (Intel Xeon)."]}